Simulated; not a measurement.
{"reaction": "WCl6 + SiH2Cl2 → WHCl5 + SiHCl3", "what": "Exchange of ligands in the gas: Cl on W changes places with H on the Si of SiH2Cl2.", "about": "One reaction of two uncharged molecules in the gas. The first is a precursor for atomic layer or chemical vapour deposition, a fragment of one or the product of its earlier exchanges, and the other a co-reactant, etchant, by-product or radical that it may meet. Such reactions run where doses overlap, and are only analogues of those on a surface. The reaction was listed by rule, so the same pair may react faster in another way, and its molecules may never have been made. Each is taken as a monomer, though some, such as BH3 and many of Al's, dimerise. Formulas show which atoms are joined, and no multiple bonds.", "method": {"program": "PySCF 2.15.1, in Gaussian basis sets with density fitting. Elements beyond Kr have scalar-relativistic core potentials, and lighter ones no relativity.", "search": "The learned potential OrbMol-v2 searched each molecule's shapes, conformers and spins. It sought the path from random guesses with the bonds half made, and by drawing the free molecules together, and followed each saddle down on both sides. Isomers of one complex are taken to interconvert freely.", "structures": "The lowest few forms of each molecule and the lowest path's saddles were relaxed in ωB97X-D3(BJ), in def2-TZVP with def2-SVP on C and H. So were that path's intermediates, and the reactants' complex and the deepest one where the potential binds them by over 34 kJ/mol, in one whole spin. That functional also gave the harmonic vibrations (by finite differences), the dipoles, the Mayer bond orders and the Hirshfeld charges, whose free atoms are spherical, spin-restricted Hartree–Fock ones.", "energies": "Single points on those structures in def2-TZVPD, with no counterpoise correction. ωB97M-V is the main method, and each molecule has the spin that is lowest in it. Open shells are unrestricted, and so is a singlet saddle, pair's complex or molecule with a partly filled d shell, where ωB97X-D3(BJ) finds that lower. Those states were tested for stability only in that functional, from which the others start. The d⁰ molecules of Cr, Ru and Os were tested too, unless a doubt says otherwise, but are taken as open shells only where all four functionals prefer that by 8 kJ/mol or more, since exact exchange favours it. Other singlet molecules are restricted and untested. r²SCAN has no exact exchange, and usually puts barriers too low. Spin–orbit coupling is left out, but for the levels of free O, OH and halogen atoms, which are from separate first-order PBE0 runs in our DFT code.", "CCSD(T)": "On restricted Hartree–Fock orbitals with a frozen core, in def2-TZVPP, plus MP2's change on going to def2-QZVPP. It isn't extrapolated to a complete basis. Transition metals' outer s and p shells, and the d shells of Ga to Br and In to I, are correlated in these valence bases with no counterpoise correction, which overbinds their saddles and complexes (by up to 26 kJ/mol, or 39%, in a few tests in MP2).", "thermal_terms": "Ideal gases at 1 bar, of rigid rotors with unscaled harmonic vibrations, each in one conformer. The entropy of modes under about 100 cm⁻¹ is damped by Grimme's formula. All the methods share these terms.", "rates": "Transition-state theory from the free reactants over each saddle, with Eckart's tunnelling. That is in series with their meeting, as hard spheres 5 Å across, and with the products' parting, by detailed balance with such a meeting (or for a single product, with its falling apart at kT/h). They're forward rates, in the limit of high pressure, with any complex in a steady state. An error of 10 kJ/mol changes one eightfold at 300 °C. The shared entropies' error can be tenfold too, and isn't in the spread."}, "known_errors": ["Against measurements on small molecules, ωB97M-V missed three of our five marks. Its reaction enthalpies are off by 7 kJ/mol on average (8%) in 27 cases with no transition metal, which passed, and by 20 (24%) in 14 with one, which missed. Its 16 rates of abstraction are off threefold on average, which passed. Its 12 other rates are off twentyfold, and their changes between like cases by 106%, which missed. The worst are its only two of transition metals: Ti(NMe2)4 with NH3 is ten million times too slow, for no known reason, and Fe(CO)4 with H2, which changes spin, 20,000 times too fast. Its 20 activation energies are off by 7 kJ/mol (42%), which missed. In that order CCSD(T), which lacks that Ti case, is off by 6%, 16%, elevenfold, eightfold and 21%. Four more cases have no calculated rate. Nearly all the rates are of silanes and germanes, and none is of Mo, W, Ru, Rh or Ir, nor of an exchange between centres, a silylation, an addition to an oxo or a transfer of O.", "In 47 random cases with a rate, most of them small, a separate search from other random starts gave one over ten times higher in 1 (2%), by 300,000 times, and over ten times lower in 2.", "DFT refines only the potential's lowest saddle for a stage, unless that fails. "], "molecules": {"WCl6": {"spin": "singlet", "reacting_bonds": ["W–Cl 2.27 Å, order 1.17"], "charges_e": ["W +0.57"], "dipole_D": 0.01, "symmetry_number": 24}, "SiH2Cl2": {"spin": "singlet", "reacting_bonds": ["Si–H 1.47 Å, order 0.94"], "charges_e": ["Si +0.35"], "dipole_D": 1.23, "symmetry_number": 2}, "WHCl5": {"spin": "singlet", "reacting_bonds": ["W–H 1.65 Å, order 0.87"], "charges_e": ["W +0.53"], "dipole_D": 0.9, "symmetry_number": 1}, "SiHCl3": {"spin": "singlet", "reacting_bonds": ["Si–Cl 2.03 Å, order 1.22"], "charges_e": ["Si +0.35"], "dipole_D": 0.83, "symmetry_number": 3}}, "reaction_enthalpy_at_298_K_kJ_mol": {"ωB97M-V": -27.7, "PW6B95-D3(BJ)": -6.4, "PBE0-D3(BJ)": -10.1, "r²SCAN-D4": 6.8, "CCSD(T)": -15.5, "range": "34.5 kJ/mol, 259% of their mean size", "signs": "differ"}, "of_which_zero_point_kJ_mol": 3.1, "reaction_entropy_at_298_K_J_mol_K": 27.9, "ωB97M-V_reaction_free_energy_at_1_bar_kJ_mol": {"100 °C": -38.3, "200 °C": -41.3, "300 °C": -44.3, "400 °C": -47.3}, "paths": [{"whole_spin": "singlet", "tries": 192, "path": "The lowest found. A lower one may exist.", "stages": [{"saddle_between": "the reactants' complex and the products' complex, by descents in DFT", "imaginary_mode_cm-1": "62i", "enthalpy_over_the_free_reactants_at_298_K_kJ_mol": {"ωB97M-V": 83.2, "PW6B95-D3(BJ)": 82.7, "PBE0-D3(BJ)": 86.2, "r²SCAN-D4": 103.9, "CCSD(T)": 88.2, "range": "21.2 kJ/mol, 24% of their mean size", "signs": "agree"}, "of_which_zero_point_kJ_mol": 5.8, "entropy_at_298_K_J_mol_K": -169.5, "parting": ["W–Cl 2.45 Å, order 0.79", "Si–H 1.55 Å, order 0.54"], "forming": ["W–H 1.85 Å, order 0.35", "Si–Cl 2.63 Å, order 0.33"], "other_bonds_between_the_two": ["W–Si 3.17 Å, order 0.14"], "charge_on_the_first_reactants_atoms_e": -0.03, "structure_Å": "W 0.00 0.00 0.00; Cl 1.93 1.24 -0.86; Cl -2.31 0.15 -0.27; Cl 0.04 1.72 1.46; Cl -0.11 -0.86 -2.13; Cl -0.75 -1.31 1.72; Cl 1.76 -1.45 0.29; Cl 0.34 4.09 -1.45; Si -0.09 2.27 -2.20; H -0.57 1.47 -0.97; H 0.78 1.77 -3.26; Cl -1.97 2.35 -2.98"}]}], "rates": {"°C": [100, 200, 300, 400], "log10_rate_constant_cm3_per_molecule_and_s": {"ωB97M-V": [-27.0, -24.4, -22.7, -21.5], "PW6B95-D3(BJ)": [-26.9, -24.3, -22.6, -21.4], "PBE0-D3(BJ)": [-27.4, -24.7, -23.0, -21.7], "r²SCAN-D4": [-29.9, -26.7, -24.6, -23.1], "CCSD(T)": [-27.7, -24.9, -23.1, -21.8], "range": [3.0, 2.4, 2.0, 1.7]}, "ωB97M-V_log10_chance_per_collision": [-17.4, -14.8, -13.2, -12.0], "ωB97M-V_limited_at_300_°C_by": "a saddle", "ωB97M-V_tunnelling_factor_at_the_highest_saddle": [1.0, 1.0, 1.0, 1.0]}, "run_times": ["search over shapes, conformers and spins, with the learned potential OrbMol-v2, 4 runs (5 to 7 atoms): 13 to 24 s each on 4 vCPUs (AMD EPYC, Intel Xeon).", "ωB97X-D3(BJ) relaxations and vibrations, and single points in four functionals, in PySCF, 3 runs (5 to 7 atoms): 83 to 561 s each on 8 vCPUs (AMD EPYC, Intel Xeon).", "ωB97X-D3(BJ) relaxations and vibrations, and single points in four functionals, in PySCF (5 atoms): 66 s on 4 vCPUs (AMD EPYC).", "search for a reaction's path, with the learned potential OrbMol-v2, 2 runs (12 atoms): 330 to 633 s each on 16 vCPUs (AMD EPYC).", "ωB97X-D3(BJ) saddle search and vibrations, and single points in four functionals, in PySCF (12 atoms): 8,212 s on 16 vCPUs (Intel Xeon).", "CCSD(T) in a triple-zeta basis, and MP2 in that and a quadruple-zeta one, in PySCF (12 atoms): 6,054 s on 32 vCPUs (AMD EPYC).", "CCSD(T) in a triple-zeta basis, and MP2 in that and a quadruple-zeta one, in PySCF, 2 runs (7 atoms): 1,155 to 1,409 s each on 16 vCPUs (AMD EPYC).", "CCSD(T) in a triple-zeta basis, and MP2 in that and a quadruple-zeta one, in PySCF, 2 runs (5 atoms): 63 to 143 s each on 4 vCPUs (AMD EPYC)."]}